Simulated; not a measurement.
{"material": "amorphous Si₉₂Sc₈ oxynitride with 9% N", "family": "silicate, aluminate and oxynitride glasses", "design": {"Al": 0, "Mg": 0, "Sr": 0, "La": 0, "Y": 0, "Sc": 8, "Ta": 0, "Ti": 0, "nitrogen": 9}, "nominal_atomic_percent": {"Si": 31.99, "Sc": 2.78, "O": 59.35, "N": 5.87}, "method": "One small cell of this glass, which a learned potential quenched from the melt. r²SCAN in the DFT code relaxed the atoms without spin, in a cell whose volume the potential had set, and HSE06 was run on the result. A gap lies between a cell's highest filled and lowest empty levels at Γ, so tail and defect states count. The formation energy is from the elements' crystals and O₂ and N₂ molecules, with no correction. The quench is many orders of magnitude faster than any real melt's, and the glass has no hydrogen or pores, so a deposited film may be denser or lighter. This composition may crystallise, unmix or lose nitrogen when it is really melted.", "check_against_measurements": "None of these values has been checked against measurements.", "atoms_in_the_cell": {"N": 6, "O": 48, "Sc": 2, "Si": 27}, "shows_crystalline_order": false, "formation_energy_ev_per_atom": -2.682, "r2scan_gap_ev": 3.757, "hse06_gap_ev": 4.736, "relaxation": {"converged": true, "steps": 9, "energy_change_ev": -0.094, "largest_force_left_ev_per_angstrom": 0.048}, "structure_from_the_learned_potential": {"cubic_cell_side_angstrom": 10.613, "positions_angstrom": {"N": [[9.986, 5.644, 1.539], [8.093, 0.654, 6.028], [3.042, 8.886, 7.558], [9.408, 1.256, 8.86], [3.975, 7.333, 5.207], [0.382, 7.67, 3.608]], "O": [[0.994, 7.742, 1.037], [2.905, 3.222, 6.732], [9.99, 3.556, 10.465], [7.029, 4.412, 2.723], [10.124, 9.866, 4.93], [2.995, 7.793, 10.141], [8.907, 3.528, 4.207], [8.898, 3.923, 8.135], [2.347, 5.83, 3.782], [9.16, 8.263, 1.857], [0.354, 3.181, 2.961], [1.438, 7.087, 6.027], [6.768, 0.618, 3.671], [9.531, 9.581, 10.195], [6.175, 7.061, 6.698], [0.779, 2.915, 8.258], [3.711, 6.522, 7.738], [0.342, 0.851, 0.564], [5.0, 5.878, 3.23], [5.432, 0.693, 6.044], [8.735, 6.414, 7.13], [1.655, 4.88, 0.131], [10.052, 5.919, 9.377], [6.738, 0.459, 8.384], [1.273, 10.364, 9.048], [3.795, 3.975, 9.113], [4.685, 3.984, 1.391], [8.068, 8.289, 5.373], [3.396, 7.739, 2.299], [0.098, 5.165, 4.864], [1.009, 10.484, 2.891], [2.563, 1.842, 1.361], [7.469, 10.092, 1.327], [1.9, 0.847, 6.878], [6.069, 6.169, 0.848], [7.55, 8.022, 10.38], [0.52, 2.691, 5.632], [8.109, 2.035, 1.737], [7.307, 5.736, 9.213], [4.881, 4.771, 6.499], [2.574, 9.87, 0.992], [5.4, 2.601, 7.702], [7.447, 5.592, 5.006], [6.601, 2.889, 4.984], [2.112, 9.317, 4.963], [8.998, 9.591, 7.498], [5.329, 7.681, 9.29], [3.999, 0.498, 8.439]], "Sc": [[9.325, 3.646, 1.968], [3.092, 3.531, 0.325]], "Si": [[7.628, 6.852, 6.031], [3.694, 6.741, 3.586], [10.488, 0.187, 9.775], [8.744, 5.528, 8.476], [6.726, 1.264, 5.21], [5.355, 1.004, 7.673], [1.041, 6.425, 4.589], [8.471, 8.984, 0.613], [5.669, 5.077, 1.979], [4.727, 6.375, 6.455], [8.829, 9.665, 5.851], [1.667, 0.528, 1.503], [7.4, 4.145, 4.322], [0.089, 5.144, 0.07], [3.781, 7.779, 8.75], [10.412, 7.22, 2.026], [0.759, 9.343, 4.037], [9.896, 2.9, 8.916], [7.451, 0.749, 2.249], [4.213, 3.718, 7.596], [10.565, 3.605, 4.441], [6.5, 6.868, 10.069], [2.666, 8.19, 6.007], [1.523, 2.43, 6.877], [2.516, 8.258, 1.0], [2.53, 10.464, 8.004], [8.272, 0.447, 7.79]]}}, "structure_relaxed_by_dft": {"cubic_cell_side_angstrom": 10.613, "positions_angstrom": {"N": [[10.021, 5.631, 1.559], [8.089, 0.644, 6.04], [3.023, 8.883, 7.584], [9.403, 1.252, 8.872], [3.963, 7.343, 5.227], [0.38, 7.669, 3.628]], "O": [[0.977, 7.751, 1.041], [2.89, 3.171, 6.698], [10.036, 3.568, 10.456], [6.996, 4.432, 2.702], [10.131, 9.876, 4.95], [2.991, 7.747, 10.163], [8.929, 3.56, 4.133], [8.885, 3.924, 8.154], [2.348, 5.84, 3.801], [9.162, 8.244, 1.863], [0.417, 3.188, 2.987], [1.429, 7.085, 6.047], [6.794, 0.562, 3.679], [9.554, 9.544, 10.183], [6.181, 7.021, 6.693], [0.773, 2.901, 8.253], [3.734, 6.514, 7.758], [0.313, 0.825, 0.594], [4.988, 5.911, 3.233], [5.438, 0.703, 6.027], [8.743, 6.395, 7.125], [1.673, 4.929, 0.109], [10.021, 5.934, 9.397], [6.724, 0.468, 8.371], [1.293, 10.388, 9.084], [3.76, 3.941, 9.072], [4.665, 4.02, 1.385], [8.089, 8.275, 5.393], [3.36, 7.754, 2.317], [0.108, 5.158, 4.893], [1.024, 10.458, 2.888], [2.543, 1.849, 1.32], [7.511, 10.098, 1.331], [1.834, 0.815, 6.869], [6.052, 6.196, 0.84], [7.547, 8.045, 10.367], [0.459, 2.667, 5.647], [8.157, 2.029, 1.792], [7.286, 5.764, 9.2], [4.829, 4.761, 6.462], [2.575, 9.874, 0.961], [5.413, 2.622, 7.677], [7.469, 5.583, 4.998], [6.634, 2.884, 4.936], [2.107, 9.315, 4.987], [8.997, 9.591, 7.513], [5.326, 7.723, 9.284], [3.974, 0.539, 8.393]], "Sc": [[9.44, 3.611, 1.944], [3.091, 3.551, 0.304]], "Si": [[7.636, 6.836, 6.032], [3.678, 6.764, 3.598], [10.491, 0.181, 9.79], [8.73, 5.533, 8.488], [6.735, 1.267, 5.2], [5.347, 1.026, 7.65], [1.046, 6.423, 4.608], [8.487, 8.966, 0.612], [5.64, 5.107, 1.975], [4.716, 6.367, 6.455], [8.837, 9.657, 5.869], [1.677, 0.526, 1.5], [7.413, 4.152, 4.268], [0.116, 5.18, 0.066], [3.77, 7.772, 8.768], [10.422, 7.216, 2.048], [0.766, 9.345, 4.05], [9.897, 2.905, 8.92], [7.504, 0.732, 2.276], [4.185, 3.698, 7.561], [10.567, 3.612, 4.454], [6.484, 6.893, 10.063], [2.655, 8.184, 6.03], [1.496, 2.405, 6.865], [2.504, 8.263, 1.006], [2.511, 10.475, 7.995], [8.265, 0.442, 7.801]]}}, "run_times": ["a learned potential's quench at 7 K/ps in LAMMPS, 4 melts to a run, 4 runs (397 to 402 atoms): 3,332 to 3,754 s each on 4 vCPUs (AMD EPYC, Intel Xeon).", "a learned potential's quench of 6 small cells in LAMMPS (78 atoms): 188 s on 4 vCPUs (AMD EPYC).", "r²SCAN relaxation, 6 runs (78 to 83 atoms): 40 to 66 s each on 16 vCPUs (Intel Xeon).", "r²SCAN single point, 6 runs (78 to 83 atoms): 6 to 20 s each on 16 vCPUs (Intel Xeon).", "HSE06 single point, 6 runs (78 to 83 atoms): 14 to 37 s each on 16 vCPUs (Intel Xeon)."]}